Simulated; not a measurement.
{"series": "Adsorption of AlMe2(OiPr) on rutile TiO₂(110)", "what_changes": "how the surface is ended", "about": "These values are gathered from the members' own records, and the series may have further members that aren't given here. A pair of members is compared in the methods that have both. The methods disagree on it if two put it in opposite orders, each by more than any stated margin, and it's otherwise too close to tell if one is within that margin. Signs are counted likewise. A percentage is null where the mean size is within the margin. Agreement between methods doesn't show that they're right.", "quantities": [{"quantity": "adsorption energy, in eV", "methods_and_checks": ["Plane-wave PAW DFT, with one adsorbate in a periodic slab's cell. A learned potential proposed the poses, r²SCAN+rVV10 relaxed the best, and the other functionals took its lowest structure, which they relaxed again on metals and left as it was elsewhere, so another form may be lower in them. Each value is for the lowest structure found in which the adsorbate stays whole, counted from the clean slab and the free adsorbate, and is negative for binding. A member that reacted in every start, or in effect in its lowest structure, is missing. Reactions weren't searched for and no barrier was calculated, so a member with no remark on a lower product may be only metastable too. Members can also differ in their cell, as each one's coverage shows, and unlike surfaces in their slab's thickness and in how fully they're ended."], "members": [{"member": "bare rutile TiO₂(110)", "note": "0.9 per nm²; O bonded to the surface's Ti at 1.95 Å; counted from the monomer, though its vapour can be largely dimers; the search also met a lower product of a reaction, at -3.08 eV in r²SCAN+rVV10; its class is unchecked against measurements", "r²SCAN+rVV10": -2.79, "rev-vdW-DF2": -2.41, "RPBE-D3": -2.4, "HSE06-D3": -2.93, "ωB97M-V": -2.85}, {"member": "chlorinated rutile TiO₂(110), with 2.6 terminal Cl and 2.6 bridging Cl per nm²", "note": "0.9 per nm²; O bonded to the surface's Ti at 1.95 Å, with 1 Ti–O bond of the slab opened; counted from the monomer, though its vapour can be largely dimers; the search also met a lower product of a reaction, at -2.79 eV in r²SCAN+rVV10; that product may have a partly filled band, so its energy may depend more than usual on the coverage; its class is unchecked against measurements; its own record has a doubt", "r²SCAN+rVV10": -1.88, "rev-vdW-DF2": -1.53, "RPBE-D3": -1.54, "HSE06-D3": -1.99, "ωB97M-V": -2.01}, {"member": "fluorinated rutile TiO₂(110), with 5.2 terminal F and 5.2 bridging F per nm²", "note": "0.9 per nm²; O bonded to the surface's Ti at 1.90 Å, with 2 Ti–O bonds of the slab opened; counted from a metastable form of the clean slab; counted from the monomer, though its vapour can be largely dimers; the search also met a lower product of a reaction, at -4.57 eV in r²SCAN+rVV10; that product may have a partly filled band, so its energy may depend more than usual on the coverage; its class is unchecked against measurements; its own record has a doubt", "r²SCAN+rVV10": -1.69, "rev-vdW-DF2": -1.43, "RPBE-D3": -1.52, "HSE06-D3": -1.61, "ωB97M-V": -1.67}], "agreement": {"margin": 0.05, "all methods": {"on_each_member's_sign": {"agree": 3, "disagree": 0}, "on_each_pair's_order": {"agree": 2, "disagree": 0, "too_close_to_tell": 1}}, "rev-vdW-DF2 against r²SCAN+rVV10": {"on_each_member's_sign": {"agree": 3, "disagree": 0}, "on_each_pair's_order": {"agree": 3, "disagree": 0}, "mean_difference": 0.33, "mean_absolute_difference_as_percent_of_the_mean_size": 15.6, "mean_absolute_difference_in_changes_between_members_as_percent_of_their_mean_size": 10.9}, "RPBE-D3 against r²SCAN+rVV10": {"on_each_member's_sign": {"agree": 3, "disagree": 0}, "on_each_pair's_order": {"agree": 2, "disagree": 0, "too_close_to_tell": 1}, "mean_difference": 0.3, "mean_absolute_difference_as_percent_of_the_mean_size": 14.2, "mean_absolute_difference_in_changes_between_members_as_percent_of_their_mean_size": 20.0}, "HSE06-D3 against r²SCAN+rVV10": {"on_each_member's_sign": {"agree": 3, "disagree": 0}, "on_each_pair's_order": {"agree": 3, "disagree": 0}, "mean_difference": -0.0567, "mean_absolute_difference_as_percent_of_the_mean_size": 5.2, "mean_absolute_difference_in_changes_between_members_as_percent_of_their_mean_size": 20.0}, "ωB97M-V against r²SCAN+rVV10": {"on_each_member's_sign": {"agree": 3, "disagree": 0}, "on_each_pair's_order": {"agree": 3, "disagree": 0}, "mean_difference": -0.0567, "mean_absolute_difference_as_percent_of_the_mean_size": 3.3, "mean_absolute_difference_in_changes_between_members_as_percent_of_their_mean_size": 13.6}}}]}